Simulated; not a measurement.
{"formula": "K4Ag3O6", "space_group": "C2/m", "property": "Bader charges", "method": {"name": "r²SCAN, with Bader's analysis of the density", "program": "our DFT code", "known_error": "In our tests on over 100 crystals, our DFT code's and VASP's mean charges of an element differed by 0.01 e in the median, and by about 0.3 e at most, in perchlorates, where our DFT code's match a calculation with all the electrons."}, "notes": ["Sites are numbered by element in the order of the structure's list, and are given only where an element's atoms differ by 0.05 e or more.", "A Bader charge is not an oxidation state: in a salt it's usually smaller, and in an alloy it also counts how the atoms share the space.", "Our own script averages the atoms' charges, and gives any maximum of the density on a bond between two like atoms of a non-metal or metalloid to those atoms.", "The remaining notes are on the crystal's structure and ground state.", "r²SCAN can choose the wrong magnetic order, or give one to a crystal that really has none."], "caution": "The crystal's structure or ground state is in some doubt; see the notes after the results.", "structure": {"cell": {"a": 8.936, "b": 6.246, "c": 8.666, "beta": 93.32}, "sites": [["K", "4i", 0.3242, 0, 0.6261], ["K", "4i", 0.3554, 0, 0.0995], ["Ag", "2a", 0, 0, 0], ["Ag", "4i", 0.0467, 0, 0.3261], ["O", "4h", 0, 0.2087, 0.5], ["O", "8j", 0.0876, 0.2176, 0.1501]], "relaxed_in": "r²SCAN", "starting_structure": "a guess, made by putting other elements into another crystal's structure, and relaxing or resizing it with learned potentials"}, "values": {"mean_charges_e": {"K": 0.84, "Ag": 0.94, "O": -1.03}, "charges_of_unlike_sites_e": {"Ag1": 1.02, "Ag2": 0.9}, "mean_basin_volumes_Å3": {"K": 20.5, "Ag": 19.6, "O": 16.7}}, "ground_state": {"method": "r²SCAN", "program": "our DFT code", "energy_above_hull_meV_per_atom": 7, "magnetic_order": "antiferromagnetic"}, "notes_on_the_results": {"notes": ["The remaining notes are on the crystal's structure and ground state.", "In r²SCAN, a gap as narrow as this crystal's is often half the real one, or less."]}, "run_times": {"this_property": ["Our DFT code, r²SCAN single point with Bader charges (26 atoms, 96 k-points, spin-polarised): 70 s on 16 vCPUs (Intel Xeon)."]}}